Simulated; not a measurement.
{"series": "Adsorption of water and the alcohols, ROH, on fluorinated monoclinic ZrO₂(-111), with 18.0 F per nm²", "what_changes": "the group R", "about": "These values are gathered from the members' own records, and the series may have further members that aren't given here. A pair of members is compared in the methods that have both. The methods disagree on it if two put it in opposite orders, each by more than any stated margin, and it's otherwise too close to tell if one is within that margin. Signs are counted likewise. A percentage is null where the mean size is within the margin. Agreement between methods doesn't show that they're right.", "quantities": [{"quantity": "adsorption energy, in eV", "methods_and_checks": ["Plane-wave PAW DFT, with one adsorbate in a periodic slab's cell. A learned potential proposed the poses, r²SCAN+rVV10 relaxed the best, and the other functionals took its lowest structure, which they relaxed again on metals and left as it was elsewhere, so another form may be lower in them. Each value is for the lowest structure found in which the adsorbate stays whole, counted from the clean slab and the free adsorbate, and is negative for binding. A member that reacted in every start, or in effect in its lowest structure, is missing. Reactions weren't searched for and no barrier was calculated, so a member with no remark on a lower product may be only metastable too. Members can also differ in their cell, as each one's coverage shows, and unlike surfaces in their slab's thickness and in how fully they're ended."], "members": [{"member": "H2O", "note": "0.8 per nm²; O bonded to the surface's Zr at 2.31 Å, hydrogen-bonded, with 1 Zr–F bond of the slab opened; counted from a metastable form of the clean slab; its class is unchecked against measurements", "r²SCAN+rVV10": -1.11, "rev-vdW-DF2": -0.95, "RPBE-D3": -0.73, "HSE06-D3": -1.1, "ωB97M-V": -1.11}, {"member": "MeOH", "note": "0.8 per nm²; O bonded to the surface's Zr at 2.27 Å, hydrogen-bonded, with 1 Zr–F bond of the slab opened; counted from a metastable form of the clean slab; its class is unchecked against measurements", "r²SCAN+rVV10": -1.28, "rev-vdW-DF2": -1.12, "RPBE-D3": -0.88, "HSE06-D3": -1.28, "ωB97M-V": -1.3}, {"member": "EtOH", "note": "0.8 per nm²; O bonded to the surface's Zr at 2.26 Å, hydrogen-bonded, with 1 Zr–F bond of the slab opened; counted from a metastable form of the clean slab; its class is unchecked against measurements", "r²SCAN+rVV10": -1.39, "rev-vdW-DF2": -1.2, "RPBE-D3": -0.98, "HSE06-D3": -1.41, "ωB97M-V": -1.42}, {"member": "iPrOH", "note": "0.8 per nm²; O bonded to the surface's Zr at 2.24 Å, hydrogen-bonded, with 1 Zr–F bond of the slab opened; counted from a metastable form of the clean slab; its class is unchecked against measurements", "r²SCAN+rVV10": -1.46, "rev-vdW-DF2": -1.28, "RPBE-D3": -1.06, "HSE06-D3": -1.51, "ωB97M-V": -1.5}], "agreement": {"margin": 0.05, "all methods": {"on_each_member's_sign": {"agree": 4, "disagree": 0}, "on_each_pair's_order": {"agree": 6, "disagree": 0}}, "rev-vdW-DF2 against r²SCAN+rVV10": {"on_each_member's_sign": {"agree": 4, "disagree": 0}, "on_each_pair's_order": {"agree": 6, "disagree": 0}, "mean_difference": 0.172, "mean_absolute_difference_as_percent_of_the_mean_size": 13.2, "mean_absolute_difference_in_changes_between_members_as_percent_of_their_mean_size": 9.5}, "RPBE-D3 against r²SCAN+rVV10": {"on_each_member's_sign": {"agree": 4, "disagree": 0}, "on_each_pair's_order": {"agree": 6, "disagree": 0}, "mean_difference": 0.397, "mean_absolute_difference_as_percent_of_the_mean_size": 30.3, "mean_absolute_difference_in_changes_between_members_as_percent_of_their_mean_size": 7.8}, "HSE06-D3 against r²SCAN+rVV10": {"on_each_member's_sign": {"agree": 4, "disagree": 0}, "on_each_pair's_order": {"agree": 6, "disagree": 0}, "mean_difference": -0.015, "mean_absolute_difference_as_percent_of_the_mean_size": 1.5, "mean_absolute_difference_in_changes_between_members_as_percent_of_their_mean_size": 17.2}, "ωB97M-V against r²SCAN+rVV10": {"on_each_member's_sign": {"agree": 4, "disagree": 0}, "on_each_pair's_order": {"agree": 6, "disagree": 0}, "mean_difference": -0.0225, "mean_absolute_difference_as_percent_of_the_mean_size": 1.7, "mean_absolute_difference_in_changes_between_members_as_percent_of_their_mean_size": 11.2}}}]}